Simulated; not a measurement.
{"formula": "CsTiAt3", "space_group": "P6_3/mmc", "property": "relaxed structure and formation energy", "method": {"name": "r²SCAN+rVV10", "program": "our DFT code", "known_error": "On compounds with a large volume per atom in our tests, it missed measured formation enthalpies by 0.06 eV per atom and volumes by 1.7% on average."}, "notes": ["A learned potential took the relaxation's first steps, and DFT finished it. No distortion of lower symmetry was looked for, except any that an order of spins or orbitals brings, so the crystal may be unstable against one.", "The values with spin–orbit coupling rest on a further run, with no atom moved and the spins started along c. All the others leave it out. In our tests on six compounds, our DFT code and VASP differed by 0.01 eV per atom on average in the coupling's effect on the formation energy.", "The hull is built from a list of measured and predicted phases of these elements, in the same method. Most of those were relaxed by a learned potential and then loosely by DFT, which in a few left the potential's cell as it was.", "Our list of phases has no other structure of this formula, so none was compared.", "Nearly all the compounds of At from which the hull is built are copies of like elements' compounds, so a missing competing phase is likelier than usual.", "Spin–orbit coupling, left out unless a result names it, is strong in At. In our r²SCAN tests it raised four astatides' formation energies by 0.2 eV per At atom, lowered KAtF₄'s by as much, and narrowed the astatides' gaps by up to 0.9 eV.", "Astatine has no stable isotope, so this crystal is radioactive.", "Its gap is called direct or indirect in the zone of the magnetic cell, which is twice as large as the crystal's primitive cell and folds its bands.", "Without a U, the gap in r²SCAN+rVV10 of a compound with moments on an open d shell can be several times too narrow.", "r²SCAN+rVV10 can choose the wrong magnetic order, or give one to a crystal that really has none."], "caution": "Some of these results are doubtful; see the notes after them.", "structure": {"cell": {"a": 8.389, "c": 6.884}, "sites": [["Cs", "2c", "1/3", "2/3", 0.25], ["Ti", "2a", 0, 0, 0], ["At", "6h", 0.8314, 0.6628, 0.25]], "relaxed_in": "r²SCAN+rVV10", "before_relaxation": {"source": "a guess, made by putting other elements into another crystal's structure, with its cell estimated from like compounds, by learned potentials and a fit to DFT's volumes", "space_group": "P6_3/mmc", "cell": {"a": 8.615, "c": 6.626}, "sites": [["Cs", "2c", "1/3", "2/3", 0.25], ["Ti", "2a", 0, 0, 0], ["At", "6h", 0.8382, 0.6764, 0.25]]}}, "values": {"formation_energy_eV_per_atom": -1.06, "energy_above_hull_meV_per_atom": 0, "band_gap_eV": 0.8, "gap_is_direct": true, "least_direct_gap_eV": 0.8, "density_g_per_cm3": 6.42, "volume_Å3_per_atom": 41.96, "magnetic_order": "antiferromagnetic", "kind_of_order_is_decided_in_this_method": true, "net_moment_μB_per_formula_unit": 0.0, "formation_energy_with_spin_orbit_eV_per_atom": -0.932, "band_gap_with_spin_orbit_eV": 0.74, "dimensions_of_bonding": 3, "is_polar": false, "nearest_neighbours_Å": {"Ti–At": 2.99, "Cs–At": 4.19}, "neighbours": {"Cs": "12 At at 4.19 Å [CsAt₁₂ anticuboctahedron]", "Ti": "6 At at 2.99 Å and 2 Ti at 3.44 Å [TiAt₆ octahedron]", "At": "2 Ti at 2.99 Å (70° apart) and 4 Cs at 4.19 Å"}, "lowest_mixture_of_other_formulas": [{"formula": "TiAt2", "space_group": "P6_3mc", "share_of_atoms": 0.6, "formation_energy_eV_per_atom": -0.644, "structure_is_by_analogy": true}, {"formula": "CsAt", "space_group": "Pm-3m", "share_of_atoms": 0.4, "formation_energy_eV_per_atom": -1.614, "structure_is_by_analogy": true}], "energy_above_that_mixture_meV_per_atom": -28}, "notes_on_the_results": {"notes": ["The formation energy is relative to bcc Cs, ω-Ti (lower in r²SCAN+rVV10 than its usual form) and solid At₂ (a calculated form, as the solid has never been made).", "The relaxed crystal is itself among the listed phases, one built by analogy with a form of CsTiI₃.", "A non-collinear magnetic order, of which none was calculated, is likely to be lower.", "In its magnetic order, a distortion shifts atoms by up to 0.02 Å, which is averaged out in the structure that is given.", "Spin–orbit coupling changes the gap by at most a third, and on average narrows the direct gaps by under a third of the least one, so the bands are taken not to be inverted by it. Its band edges weren't searched for again with spin–orbit coupling, so its gap with that may be too wide."]}, "run_times": {"relaxation_and_ground_state": ["The learned potential PET-MAD, first guess at the structure, which DFT may not use (10 atoms): 16 s on 4 vCPUs (AMD EPYC).", "Our DFT code, r²SCAN+rVV10 single point, 2 runs (10 atoms): 38 s (150 k-points, light settings) and 2.8 min (36 k-points, spin-polarised) on 4 vCPUs (Intel Xeon).", "Our DFT code, r²SCAN+rVV10 single point, 8 runs (spin-polarised, light settings): from 27 s (10 atoms, 150 k-points) to 3.8 min (20 atoms, 108 k-points) on 16 vCPUs, summing to 13 min.", "Our DFT code, r²SCAN+rVV10 relaxation, 4 runs (spin-polarised): from 95 s (10 atoms, 252 k-points, 2 steps) to 16 min (20 atoms, 24 k-points, 21 steps) on 16 vCPUs (Intel Xeon), summing to 32 min.", "Our DFT code, r²SCAN+rVV10 single point with band energies, 3 runs (20 atoms, spin-polarised): from 53 s (18 k-points, bands at 11 k-points) to 3.6 min (48 k-points, bands at 54 k-points) on 16 vCPUs, summing to 5.9 min.", "Our DFT code, r²SCAN+rVV10+SOC single point with band energies (20 atoms, 18 k-points, bands at 11 k-points): 22 min on 16 vCPUs (Intel Xeon).", "Together these used 19 vCPU-hours."]}}